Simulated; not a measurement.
{"formula": "Bi6ZnO4(AsO4)4", "space_group": "P1", "property": "effective masses", "method": {"name": "r²SCAN without spin–orbit coupling or phonons, as the bare bands' conductivity masses, averaged over each edge's carriers at 300 K", "program": "The DFT code and BoltzTraP2 26.3.1"}, "notes": ["A carrier's mass is the harmonic mean over directions.", "The distance to the next band is the least at one k-point, among the states within 0.1 eV of the edge.", "A density-of-states mass gives the effective density of states at 300 K, and can lie under the conductivity mass where a band isn't parabolic.", "Spin–orbit coupling on its heavy atoms can change the masses markedly.", "Coordinates of k are in the reciprocal axes of the conventional cell.", "The remaining notes are on the crystal's structure and ground state.", "With spin–orbit coupling a gap in r²SCAN is usually too narrow, so it needn't be nearer the real one than the gap without."], "caution": "Some of these results are doubtful; see the notes after them.", "values": {"electron_mass_mₑ": 1.2, "electron_masses_by_direction_mₑ": {"at 13° from a": 0.65, "at 18° from [01−1]": 1.3, "at 12° from the normal to the ac plane": 4.6}, "electron_density_of_states_mass_mₑ": 2.4, "effective_density_of_conduction_states_at_300_K_per_cm3": 9.4e+19, "conduction_bottom_at": "near k = (0.44, 0.16, −0.08)", "distance_to_the_next_conduction_band_eV": 0.07, "hole_mass_mₑ": 8.4, "hole_masses_by_direction_mₑ": {"at 20° from [111]": 5.5, "at 12° from [1−11]": 8.3, "at 18° from [10−1]": 18}, "hole_density_of_states_mass_mₑ": 7.4, "effective_density_of_valence_states_at_300_K_per_cm3": 5.1e+20, "valence_top_at": "Γ", "distance_to_the_next_valence_band_eV": 0.02}, "structure": {"cell": {"a": 7.033, "b": 7.654, "c": 9.458, "alpha": 105.22, "beta": 95.47, "gamma": 112.55}, "sites": [["Bi", "1a", 0, 0, 0], ["Bi", "1a", 0.0526, 0.6395, 0.5483], ["Bi", "1a", 0.2096, 0.0744, 0.398], ["Bi", "1a", 0.6036, 0.4841, 0.7426], ["Bi", "1a", 0.7486, 0.9145, 0.5849], ["Bi", "1a", 0.8397, 0.5704, 0.1494], ["Zn", "1a", 0.4851, 0.773, 0.0287], ["As", "1a", 0.0661, 0.388, 0.8334], ["As", "1a", 0.3436, 0.5266, 0.2883], ["As", "1a", 0.4529, 0.0377, 0.8358], ["As", "1a", 0.7295, 0.1553, 0.3218], ["O", "1a", 0.0303, 0.4311, 0.0099], ["O", "1a", 0.0645, 0.1613, 0.7637], ["O", "1a", 0.0643, 0.8802, 0.178], ["O", "1a", 0.1521, 0.6085, 0.3086], ["O", "1a", 0.2429, 0.2725, 0.2249], ["O", "1a", 0.2991, 0.9369, 0.9483], ["O", "1a", 0.307, 0.5623, 0.8344], ["O", "1a", 0.3254, 0.9602, 0.6536], ["O", "1a", 0.4754, 0.5977, 0.4685], ["O", "1a", 0.5006, 0.6262, 0.1783], ["O", "1a", 0.5146, 0.0113, 0.3692], ["O", "1a", 0.5555, 0.2901, 0.9034], ["O", "1a", 0.6402, 0.9492, 0.828], ["O", "1a", 0.7209, 0.0442, 0.1381], ["O", "1a", 0.7404, 0.6885, 0.9597], ["O", "1a", 0.7473, 0.3899, 0.3567], ["O", "1a", 0.8511, 0.7379, 0.6917], ["O", "1a", 0.874, 0.3988, 0.7169], ["O", "1a", 0.947, 0.1773, 0.4329], ["O", "1a", 0.9511, 0.8129, 0.4363]], "relaxed_in": "r²SCAN", "starting_structure": "a guess, made by putting other elements into another crystal's structure, and relaxing or resizing it with learned potentials"}, "ground_state": {"method": "r²SCAN", "program": "dft", "energy_above_hull_meV_per_atom": 0, "magnetic_order": "none"}, "notes_on_the_results": {"notes": ["The remaining notes are on the crystal's structure and ground state.", "The ground state's band edges weren't searched for again with spin–orbit coupling, so its gap with that may be too wide.", "Without spin–orbit coupling, a wide gap in r²SCAN of an oxide of Bi is typically within about 10% of the measured edge of absorption."], "on_the_method": {"known_error": "We have no test on bands as narrow as its holes', whose masses depend strongly on the functional, and whose real carriers often hop as small polarons."}}, "run_times": {"this_property": ["r²SCAN single point with band energies, 6 runs (31 atoms, 24 k-points): from 12 s (bands at 1 k-point) to 2.6 min (bands at 320 k-points) on 16 vCPUs (AMD EPYC), summing to 9.6 min.", "BoltzTraP2, band interpolation and Boltzmann transport (31 atoms, 8 bands, 566 irreducible k-points): 6 s on 4 vCPUs (Intel Xeon).", "Together these used 2.6 vCPU-hours."]}}